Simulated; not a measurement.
{"material": "I4/mmm NbPd₃(112) on R-3m KBiS₂(10-14)", "family": "metals on semiconductors and insulators", "design": {"substrate": "KBiS2", "film": "NbPd3", "fit": 1}, "method": "One abrupt interface between two stoichiometric slabs in vacuum, at 0 K, with the film strained to the substrate. Indices are on the axes of each space group's standard setting. Each crystal was relaxed beforehand in r²SCAN+rVV10 in VASP. The learned potential PET-MAD ranked its faces and endings, and with D3 chose the arrangement, and but for magnetic metals and some other magnets set the film's thinning and inner displacements and each slab's far face, which DFT holds as they are. r²SCAN+rVV10 in our DFT code (PAW, 480 eV, dipole correction) relaxed up to 6 Å on each side of the interface, and the same atoms of each slab alone, for up to three pairs of endings. The values are those of the pair with the highest work of separation less the cost of its two cuts, which is the potential's less what the bare slabs gain in DFT. Band edges are those of the unstrained bulk crystals in HSE06, plus any spin–orbit shift, lined up by the atoms' potentials in each slab's middle, and followed to the interface along any field there. The spin–orbit shifts of KBiS₂ are HSE06's own, on that build. They're how far the whole zone's edges move, against the mean potential, when the coupling is turned on.", "check_against_measurements": {"summary": "The barriers were compared with published measurements on 249 pairs, whatever face was measured and with a pair's two barriers related by its measured gap, and were 0.45 eV off for electrons and 0.53 for holes (root mean square), with the largest misses on wide gaps. Their differences between two substrates under one metal beat predicting none, though for electrons only narrowly without the gaps of over 5 eV, but those between two metals on one substrate didn't: they were 0.44 eV off against 0.38, though 70% of those measured at 0.2 eV or more had the right sign. The works were compared with those of 62 pairs, mostly from liquid drops on ceramics or glass and then raised by 28% (the median by which the solid metals' calculated surface energies exceed their liquids' measured surface tensions), and were 0.76 J/m² too high on average, most of all on nitrides, SiC and diamond, and their differences were worse than predicting none (1.04 against 0.54 J/m²). The dipole is unchecked. Where two metals' barriers were calculated to differ by 0.65 eV or more, the measured difference was typically a third of that, so a ranking of metals is the calculation's, and may not hold in real contacts. The 25 electron barriers that were calculated at 0.6 eV or less, with 1.5 eV or more for holes, were 0.5 eV too low on average. About a fifth of the library was added after this comparison: most of its magnets, ordered alloys and semimetals, every crystal of over 24 atoms, and those with Pr, Nd or a noble gas. Eleven electron barriers with those metals, seven of them Cr's, were then 0.77 eV off, or 0.43 without Cr on BN, which was 2.2 eV too low. Three more were stopped unfinished.", "properties": {"electron barrier": {"bar": "missed, with an error in a change of substrate of 0.63 eV, against a bar of 0.40 and 1.31 for predicting no change", "least_change_taken_as_resolved": "0.65 eV"}, "hole barrier": {"bar": "missed, with an error in a change of substrate of 0.80 eV, against a bar of 0.40 and 1.71 for predicting no change", "least_change_taken_as_resolved": "0.8 eV"}}, "failed": {"a barrier's change between two metals on one substrate": "an error of 0.44 eV, against a bar of 0.40 and 0.38 for predicting no change", "work of separation": "an error in a change of 1.04 J/m², against a bar of 0.45 and 0.54 for predicting no change"}}, "known_limit": "Against measurements of liquid metals on crystals with a gap, this method's works of separation did worse than predicting no change. They are those of ideal, clean faces, and can be many times the measured ones, above all on diamond, SiC and nitrides. Our DFT code often warns that a k-mesh, which is shifted off Γ, lacks the crystal's symmetry. For 107 bulk crystals with that warning, the HSE06 gaps were within 0.1 eV of VASP's. Its effect on the slabs is untested.", "warnings": ["Nothing tests how far the two crystals would react in time, or whether this interface could be grown. Other faces, endings or oxygen contents can give very different values."], "caution": "Some of these results are doubtful; see the notes after them.", "substrate": {"formula": "KBiS2", "space_group": "R-3m", "lattice_lengths_A": [4.108, 4.108, 22.064], "face": "(10-14)", "cells_in_the_ending": 1, "outer_planes_before_relaxing": "KBiS₂, KBiS₂ at 3.1 Å", "on_the_relaxed_bare_face": "each element's outermost atom lies at a depth of 0.0 Å for K, 0.1 Å for S and 0.3 Å for Bi", "hse06_gap_eV": 1.55, "r2scan_rvv10_gap_without_spin_orbit_coupling_eV": 1.78, "spin_orbit_coupling_included": true, "bare_ionisation_energy_eV": 5.11, "bare_electron_affinity_eV": 3.56}, "film": {"formula": "NbPd3", "space_group": "I4/mmm", "lattice_lengths_A": [3.896, 3.896, 7.995], "face": "(112)", "cells_in_the_ending": 1, "outer_planes_before_relaxing": "NbPd₃, NbPd₃ at 2.3 Å", "on_the_relaxed_bare_face": "each element's outermost atom lies at a depth of 0.0 Å for Pd and 0.2 Å for Nb", "note": "The lattice lengths are the unstrained crystal's, and the bare levels the strained film's.", "bare_work_function_eV": 4.91}, "fit": "4 cells of NbPd₃(112) on 3 of KBiS₂(10-14), with [11-1] along [3-2-1-1], in 107.9 Å² and 180 atoms; the film is strained by +2.4% and −1.6% in the plane and −0.1% along its normal", "values": {"electron_barrier_eV": null, "hole_barrier_eV": null, "work_of_separation_J_per_m2": 1.77, "shortest_distance_across_A": 2.34, "interface_dipole_eV": null}, "standard_errors": {"electron_barrier_eV": null, "hole_barrier_eV": null, "interface_dipole_eV": null}, "definitions": {"electron_barrier_eV": "The substrate's conduction edge less the Fermi level.", "hole_barrier_eV": "The Fermi level less the substrate's valence edge.", "work_of_separation_J_per_m2": "The energy to part the interface into two relaxed slabs, with the film still strained.", "shortest_distance_across_A": "The shortest distance between an atom of the substrate and one of the film.", "interface_dipole_eV": "How far joining raises the film's levels against the substrate's, from where a common vacuum level puts them.", "standard_errors": "Rough allowances for tied endings, a field in a slab, charge in r²SCAN's bands or a semimetal's gap on the k-mesh. They aren't statistical, and leave out the method's own error."}, "search": ["the learned potential PET-MAD, with D3's dispersion, relaxed 32 placings, and has a work of separation of 1.90 J/m² for this one", "KBiS₂ ends, before relaxing and in one cell of its face, in KBiS₂, KBiS₂ at 3.1 Å", "NbPd₃ ends, before relaxing and in one cell of its face, in NbPd₃, NbPd₃ at 2.3 Å"], "other_endings": [], "bonding": "shortest distance across 2.34 Å (Pd–S, the film's atom first); contacts within 1.17 times their covalent radii and 0.7 Å of both atoms' shortest: Pd–S 10.2 per nm² at 2.34–2.82 Å, Nb–S 5.6 per nm² at 2.36–2.52 Å, Pd–Bi 7.4 per nm² at 2.67–3.05 Å", "structure": {"cell_A": [[4.108, 8.752, 0.0], [-8.216, 8.752, 0.0], [0.0, 0.0, 46.08]], "symbols": "S K Bi S S K Bi S S K Bi S S K Bi S S K Bi S S K Bi S S K Bi S S K Bi S S K Bi S S K Bi S S K Bi S S K Bi S S K Bi S S K Bi S S K Bi S S K Bi S S K Bi S S K Bi S S K Bi S S K Bi S S K Bi S Nb Pd Pd Pd Nb Pd Pd Pd Nb Pd Pd Pd Nb Pd Pd Pd Nb Pd Pd Pd Nb Pd Pd Pd Nb Pd Pd Pd Nb Pd Pd Pd Nb Pd Pd Pd Nb Pd Pd Pd Nb Pd Pd Pd Nb Pd Pd Pd Nb Pd Pd Pd Nb Pd Pd Pd Nb Pd Pd Pd Nb Pd Pd Pd Nb Pd Pd Pd Nb Pd Pd Pd Nb Pd Pd Pd Nb Pd Pd Pd Nb Pd Pd Pd Nb Pd Pd Pd Nb Pd Pd Pd Nb Pd Pd Pd", "substrate_atoms": 84, "positions_from_the_learned_potential_A": [[-6.16, 8.37, 6.95], [-4.1, 5.93, 6.85], [-0.0, 10.18, 7.14], [-2.05, 12.3, 7.2], [0.0, 10.24, 9.75], [-6.16, 7.83, 10.0], [-2.05, 12.32, 9.87], [-4.11, 5.46, 10.09], [-2.05, 12.2, 12.85], [-0.0, 9.79, 12.99], [-4.11, 5.41, 12.99], [-6.16, 7.38, 13.14], [-4.11, 5.38, 15.84], [-2.05, 11.72, 15.98], [-6.16, 7.34, 15.98], [-0.0, 9.31, 16.13], [-6.16, 7.31, 18.83], [-4.11, 4.9, 18.97], [-0.0, 9.27, 18.97], [-2.05, 11.24, 19.12], [-0.05, 9.33, 21.8], [-6.21, 6.82, 22.42], [-1.97, 11.36, 21.7], [-4.14, 4.42, 22.01], [-2.32, 12.88, 26.09], [-3.53, 10.25, 24.62], [2.19, 5.43, 25.7], [-2.93, 15.97, 25.95], [2.05, 8.37, 6.95], [-4.1, 14.68, 6.85], [-4.11, 10.18, 7.14], [-6.16, 12.3, 7.2], [-4.11, 10.24, 9.75], [2.06, 7.83, 10.0], [-6.16, 12.32, 9.87], [-4.11, 14.21, 10.09], [-6.16, 12.2, 12.85], [-4.11, 9.79, 12.99], [-4.11, 14.17, 12.99], [2.05, 7.38, 13.14], [-4.11, 14.13, 15.84], [-6.16, 11.72, 15.98], [2.05, 7.34, 15.98], [-4.11, 9.31, 16.13], [2.05, 7.31, 18.83], [-4.11, 13.65, 18.97], [-4.11, 9.27, 18.97], [-6.16, 11.24, 19.12], [-4.15, 9.24, 21.75], [1.96, 6.89, 22.14], [-6.09, 11.37, 21.76], [-4.18, 13.16, 22.06], [-5.89, 11.09, 26.08], [0.03, 0.85, 24.72], [-0.98, 5.88, 25.39], [1.75, 8.2, 26.0], [-2.05, 8.37, 6.95], [0.0, 5.93, 6.85], [-0.0, 1.42, 7.14], [-2.05, 3.55, 7.2], [0.0, 1.49, 9.75], [-2.05, 7.83, 10.0], [-2.05, 3.57, 9.87], [0.0, 5.46, 10.09], [-2.05, 3.45, 12.85], [-0.0, 1.04, 12.99], [-0.0, 5.41, 12.99], [-2.05, 7.38, 13.14], [-0.0, 5.38, 15.84], [-2.05, 2.97, 15.98], [-2.05, 7.34, 15.98], [-0.0, 0.56, 16.13], [-2.05, 7.31, 18.83], [-0.0, 4.9, 18.97], [-0.0, 0.52, 18.97], [-2.05, 2.49, 19.12], [-0.07, 0.48, 21.72], [-2.09, 6.88, 22.0], [-1.94, 2.56, 21.73], [0.01, 4.41, 22.0], [-1.25, 3.25, 25.83], [0.15, 11.47, 24.73], [-4.02, 6.47, 25.69], [-1.21, 9.15, 26.12], [-1.99, 10.8, 39.01], [-4.57, 11.87, 39.23], [0.29, 12.41, 39.18], [-2.3, 13.47, 39.17], [1.23, 11.08, 37.02], [-1.3, 12.2, 36.93], [-3.62, 10.55, 36.92], [-1.06, 9.44, 36.91], [-2.67, 9.21, 34.67], [-0.1, 8.12, 34.67], [-0.35, 10.86, 34.67], [-2.93, 11.94, 34.67], [0.58, 9.49, 32.45], [-1.96, 10.58, 32.43], [-2.23, 13.32, 32.43], [0.34, 12.22, 32.41], [-1.26, 11.98, 30.16], [1.29, 10.88, 30.15], [-1.02, 9.24, 30.16], [-3.58, 10.32, 30.21], [0.01, 7.93, 27.73], [-2.78, 8.97, 27.87], [-2.88, 11.69, 28.03], [-0.28, 10.66, 27.94], [-4.05, 6.43, 39.01], [-6.63, 7.5, 39.23], [-1.77, 8.03, 39.18], [-4.35, 9.09, 39.17], [-0.82, 6.7, 37.02], [-3.36, 7.83, 36.93], [-5.68, 6.17, 36.92], [-3.11, 5.07, 36.91], [-0.61, 13.59, 34.67], [-2.15, 3.74, 34.67], [-2.41, 6.48, 34.67], [-4.98, 7.56, 34.67], [-1.46, 5.12, 32.41], [-4.05, 6.21, 32.43], [-4.28, 8.95, 32.44], [-1.72, 7.84, 32.42], [-3.32, 7.61, 30.17], [-0.76, 6.52, 30.14], [-3.09, 4.9, 30.17], [-1.56, 14.66, 30.13], [-2.14, 3.54, 28.02], [-0.52, 13.34, 27.7], [-4.96, 7.41, 28.02], [-2.31, 6.26, 27.9], [3.14, 8.61, 39.01], [0.56, 9.69, 39.23], [-6.9, 10.22, 39.18], [-1.27, 2.53, 39.17], [-5.96, 8.89, 37.02], [-0.28, 1.26, 36.93], [1.51, 8.36, 36.92], [-4.14, 16.01, 36.91], [2.47, 7.02, 34.67], [-3.18, 14.68, 34.67], [-7.54, 8.67, 34.67], [2.21, 9.75, 34.67], [-6.61, 7.29, 32.46], [3.15, 8.41, 32.42], [-1.21, 2.4, 32.41], [-6.87, 10.04, 32.43], [-0.24, 1.08, 30.11], [-5.92, 8.67, 30.25], [-4.08, 15.82, 30.22], [1.54, 8.16, 30.17], [-3.09, 14.47, 27.74], [2.59, 6.82, 28.0], [2.26, 9.63, 27.94], [-7.46, 8.52, 27.99], [1.09, 4.24, 39.01], [-1.49, 5.31, 39.23], [-4.85, 14.6, 39.18], [0.78, 6.91, 39.17], [-3.9, 13.27, 37.02], [1.78, 5.64, 36.93], [-0.54, 3.98, 36.92], [-6.19, 11.63, 36.91], [0.41, 2.65, 34.67], [-5.23, 10.31, 34.67], [-5.49, 13.05, 34.67], [0.15, 5.38, 34.67], [-4.55, 11.68, 32.44], [1.09, 4.03, 32.43], [0.84, 6.77, 32.42], [-4.81, 14.41, 32.44], [1.85, 5.45, 30.18], [-3.85, 13.05, 30.21], [-6.17, 11.44, 30.19], [-0.49, 3.79, 30.14], [-5.23, 10.06, 28.1], [0.41, 2.5, 27.66], [0.29, 5.26, 27.93], [-5.38, 12.84, 27.98]], "relaxed_positions_A": [[-6.16, 8.37, 6.95], [-4.1, 5.93, 6.85], [-0.0, 10.18, 7.14], [-2.05, 12.3, 7.2], [0.0, 10.24, 9.75], [-6.16, 7.83, 10.0], [-2.05, 12.32, 9.87], [-4.11, 5.46, 10.09], [-2.05, 12.2, 12.85], [0.0, 9.79, 12.99], [-4.11, 5.41, 12.99], [-6.16, 7.38, 13.14], [-4.11, 5.38, 15.84], [-2.05, 11.72, 15.98], [-6.16, 7.34, 15.98], [0.0, 9.31, 16.13], [-6.16, 7.31, 18.83], [-4.11, 4.9, 18.97], [0.0, 9.27, 18.97], [-2.05, 11.24, 19.12], [-0.04, 9.32, 21.76], [-6.2, 6.83, 22.46], [-1.97, 11.35, 21.7], [-4.12, 4.42, 21.98], [-2.33, 12.89, 26.1], [-3.54, 10.29, 24.63], [2.3, 5.5, 25.66], [-2.81, 16.02, 26.01], [2.05, 8.37, 6.95], [-4.1, 14.68, 6.85], [-4.11, 10.18, 7.14], [-6.16, 12.3, 7.2], [-4.11, 10.24, 9.75], [2.06, 7.83, 10.0], [-6.16, 12.32, 9.87], [-4.11, 14.21, 10.09], [-6.16, 12.2, 12.85], [-4.11, 9.79, 12.99], [-4.11, 14.17, 12.99], [2.05, 7.38, 13.14], [-4.11, 14.13, 15.84], [-6.16, 11.72, 15.98], [2.05, 7.34, 15.98], [-4.11, 9.31, 16.13], [2.05, 7.31, 18.83], [-4.11, 13.65, 18.97], [-4.11, 9.27, 18.97], [-6.16, 11.24, 19.12], [-4.15, 9.25, 21.73], [1.96, 6.91, 22.19], [-6.09, 11.37, 21.77], [-4.16, 13.16, 22.03], [-5.92, 11.14, 26.08], [0.03, 0.85, 24.74], [-0.86, 5.91, 25.38], [1.74, 8.21, 26.0], [-2.05, 8.37, 6.95], [0.0, 5.93, 6.85], [-0.0, 1.42, 7.14], [-2.05, 3.55, 7.2], [0.0, 1.49, 9.75], [-2.05, 7.83, 10.0], [-2.05, 3.57, 9.87], [0.0, 5.46, 10.09], [-2.05, 3.45, 12.85], [0.0, 1.04, 12.99], [0.0, 5.41, 12.99], [-2.05, 7.38, 13.14], [0.0, 5.38, 15.84], [-2.05, 2.97, 15.98], [-2.05, 7.34, 15.98], [0.0, 0.56, 16.13], [-2.05, 7.31, 18.83], [0.0, 4.9, 18.97], [0.0, 0.52, 18.97], [-2.05, 2.49, 19.12], [-0.06, 0.48, 21.71], [-2.09, 6.89, 22.04], [-1.93, 2.57, 21.74], [0.0, 4.4, 21.96], [-1.22, 3.32, 25.8], [0.14, 11.52, 24.71], [-3.96, 6.57, 25.75], [-1.19, 9.22, 26.15], [-2.01, 10.77, 39.03], [-4.59, 11.84, 39.25], [0.27, 12.38, 39.2], [-2.32, 13.44, 39.19], [1.22, 11.05, 37.03], [-1.32, 12.17, 36.95], [-3.64, 10.52, 36.94], [-1.07, 9.41, 36.93], [-2.68, 9.18, 34.69], [-0.11, 8.09, 34.69], [-0.37, 10.83, 34.69], [-2.94, 11.91, 34.69], [0.58, 9.48, 32.45], [-1.97, 10.58, 32.43], [-2.24, 13.31, 32.45], [0.32, 12.2, 32.43], [-1.27, 11.98, 30.18], [1.26, 10.86, 30.17], [-1.03, 9.22, 30.16], [-3.6, 10.31, 30.22], [-0.03, 7.91, 27.78], [-2.82, 8.96, 27.84], [-2.88, 11.69, 28.03], [-0.3, 10.67, 27.96], [-4.06, 6.39, 39.03], [-6.64, 7.47, 39.25], [-1.78, 8.0, 39.2], [-4.37, 9.06, 39.19], [-0.84, 6.67, 37.03], [-3.37, 7.79, 36.95], [-5.69, 6.14, 36.94], [-3.13, 5.04, 36.93], [-0.63, 13.55, 34.69], [-2.17, 3.71, 34.69], [-2.42, 6.45, 34.69], [-5.0, 7.53, 34.69], [-1.47, 5.11, 32.42], [-4.06, 6.2, 32.43], [-4.28, 8.94, 32.47], [-1.73, 7.83, 32.43], [-3.33, 7.6, 30.17], [-0.79, 6.49, 30.17], [-3.11, 4.88, 30.16], [-1.59, 14.65, 30.15], [-2.13, 3.52, 28.01], [-0.55, 13.36, 27.7], [-4.99, 7.42, 28.05], [-2.31, 6.23, 27.9], [3.13, 8.58, 39.03], [0.55, 9.65, 39.25], [-6.92, 10.19, 39.2], [-1.29, 2.5, 39.19], [-5.97, 8.86, 37.03], [-0.29, 1.23, 36.95], [1.5, 8.33, 36.94], [-4.16, 15.98, 36.93], [2.45, 6.99, 34.69], [-3.19, 14.65, 34.69], [-7.56, 8.64, 34.69], [2.19, 9.72, 34.69], [-6.62, 7.27, 32.47], [3.14, 8.4, 32.44], [-1.22, 2.39, 32.44], [-6.88, 10.03, 32.46], [-0.25, 1.06, 30.13], [-5.92, 8.65, 30.29], [-4.1, 15.8, 30.24], [1.52, 8.15, 30.19], [-3.13, 14.46, 27.77], [2.57, 6.83, 27.97], [2.25, 9.62, 27.97], [-7.48, 8.51, 28.04], [1.07, 4.21, 39.03], [-1.51, 5.28, 39.25], [-4.86, 14.56, 39.2], [0.77, 6.88, 39.19], [-3.92, 13.24, 37.03], [1.76, 5.61, 36.95], [-0.56, 3.95, 36.94], [-6.21, 11.6, 36.93], [0.4, 2.61, 34.69], [-5.25, 10.27, 34.69], [-5.5, 13.01, 34.69], [0.14, 5.34, 34.69], [-4.56, 11.67, 32.45], [1.09, 4.01, 32.44], [0.83, 6.75, 32.44], [-4.82, 14.4, 32.45], [1.82, 5.45, 30.18], [-3.87, 13.03, 30.24], [-6.17, 11.42, 30.19], [-0.52, 3.77, 30.15], [-5.25, 10.07, 28.08], [0.38, 2.49, 27.7], [0.27, 5.26, 27.93], [-5.41, 12.84, 27.98]], "largest_force_eV_per_A": 0.032}, "notes_on_the_results": {"warnings": ["The Fermi level has reached r²SCAN's own conduction band, whose carriers hold it back, so the barriers are less sure. The edges are read just behind the relaxed atoms.", "The joined cell has rearranged, moving an atom of S in KBiS₂ by 3.2 Å, and another search could end elsewhere.", "The crystals have begun to react or mix, and the values include that. These atoms have lost at least half of their shortest bonds to their own crystal, and are bonded to the other: 1 Bi of KBiS₂ (from S to Pd).", "The comparison with measurements had no search of the whole zone, and took every spin–orbit shift from r²SCAN, so it doesn't test how the edges of KBiS₂ are found here."], "why_null": "Values of electron_barrier_eV, hole_barrier_eV and interface_dipole_eV that aren't known to be sound are left out."}, "run_times": ["structure search with the learned potential PET-MAD and D3 (180 atoms): 329 s on 16 vCPUs (AMD EPYC).", "r²SCAN+rVV10 potentials and edges of a bulk crystal in our DFT code (4 atoms): 5 s on 16 vCPUs (AMD EPYC).", "HSE06 band edges of a bulk crystal in our DFT code (4 atoms): 7 s on 16 vCPUs (AMD EPYC).", "r²SCAN+rVV10 relaxation of a slab in our DFT code, 3 runs (84 to 180 atoms): 72 to 548 s each on 16 vCPUs (AMD EPYC, Intel Xeon).", "r²SCAN+rVV10 single point of a slab in our DFT code (180 atoms): 362 s on 60 vCPUs (AMD EPYC).", "r²SCAN+rVV10 single point of a slab in our DFT code, 2 runs (84 to 96 atoms): 127 to 148 s each on 16 vCPUs (Intel Xeon).", "HSE06 band edges of KBiS₂, at listed points and over the zone, in our DFT code (4 atoms): 15 s on 16 vCPUs (AMD EPYC).", "HSE06 band edges of KBiS₂ over the zone, without and with spin–orbit coupling, each started from r²SCAN, in our DFT code (4 atoms): 42 s on 16 vCPUs (Intel Xeon)."]}